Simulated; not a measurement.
{"property": "local vibrational modes of a defect", "host": "zinc-blende GaP", "formula": "GaP", "defect": "Cd on a site of Ga paired with an interstitial H", "symbol": "Cd_Ga–H_i", "charge": "0", "space_group_of_the_host": "F-43m", "series": ["Local modes of an interstitial H paired with another defect, in zinc-blende GaP", "Local modes of Cd_Ga–H_i in zinc-blende GaP, by charge", "Local modes of Cd_Ga–H_i(0) across hosts"], "method": "Every value is calculated by DFT, and not measured, in the plane-wave PAW program VASP 6.6.1, and is in the meta-GGA r²SCAN unless it's under another method's name. The cell has 64 sites, on the lattice of r²SCAN in our DFT code, with a shifted 2×2×2 k-mesh, a cutoff of 500 eV and the PAW files Cd_GW, Ga_d_GW, H_GW and P_GW. Each run began with a rough one in PBEsol. The form and spin that it starts from were the lowest at this charge in HSE06, in a search of many sites, shapes and spins in our DFT code, on an earlier build, in which this charge is stable for some Fermi levels. That leaves out states whose carrier spreads into the host's bands. Such a search misses a lower form in about 4% of cases. r²SCAN relaxed that start, and moved the light atom (H#1) by ±0.02 Å along three axes. The other force constants began as the perfect supercell's in r²SCAN, with guessed springs for new bonds. Those that a local mode needs were then calculated, by further moves along it, until at least 95% of it lay along calculated moves. That analysis is by our own code. To compare methods, r²SCAN, the screened hybrid HSE06 and the GGAs PBEsol and RPBE were each set to relax the defect in a cell of 64 sites with one k-point, and to move it there along the highest of those modes, up to three (only the highest of a degenerate set), allowing for a small change in their shape. All keep that one lattice. Each method's own would change its values. A stretch's anharmonic levels solve Schrödinger's equation on r²SCAN's curve along that mode alone. That leaves out its coupling to bends, rotation and the neighbours' own motion, which matters most for H between two atoms or in a strong hydrogen bond. There is no dispersion term, spin–orbit coupling, temperature or zero-point expansion of the lattice.", "lab_check": "For modes of H, r²SCAN passed a check against 43 measured lines, mostly stretches, in Si, Ge, III–V and II–VI compounds and oxides. Taking the anharmonic fundamental where one is given, it was 3.3% off on average and 12% at worst, and its changes between defects in one host were 15% off, with the right sign in all 61 that were over 3%. Ten of those stretches have only a harmonic value, which was 5% too high on average. With the same anharmonic shifts, HSE06 was about 4% off (mostly too high), PBEsol 6% (mostly too low) and RPBE 3%. Over both H and heavier atoms, 45 isotope shifts were 4.6% off. Most of the measured lines were read in abstracts, reviews and tables, and no mode in a gap of the host's bands was among them.", "known_error": "No larger cell was tried in this host. In silicon, a cell of this size with this k-mesh mostly gave wavenumbers up to 3% lower than one of 216 sites, and another structure for H beside Pt or Ag. Harder PAW files at 950 eV changed 115 defects' modes by 0.5% on average and 7% at most. Moving every atom changed three defects' by at most 0.2%. A mode near a band's edge can count as local in one cell and not in another, and one can be missed if it's weakly localised, above all in a gap, or if it lies mostly on a displaced neighbour. Under 1,000 cm⁻¹ HSE06's values, which come from its forces, are now and then rough. ", "definitions": "A local mode here lies outside the perfect crystal's phonon bands (over 1% above their top, or in a gap and 2.5% clear of them), and has at least 30% of its kinetic energy on the light atoms and their neighbours. The defect's other atoms may have modes of their own, which are given apart, and only where they were calculated and lie over 2% above the bands. The point group is that of the atoms within about 3 Å of the defect, to 0.05 Å. Modes that it makes degenerate are given as one, at their mean, since the cell's shape and its k-points can split them, and can lower the point group too. Wavenumbers are harmonic unless they're called anharmonic, and are for each element's commonest isotope. Whether a mode shows in infrared absorption or Raman scattering isn't calculated. A light atom's force constants and own wavenumbers are with every other atom held, along its three principal axes, and aren't lines of a spectrum. Its quartiles are those of the wavenumbers among which its kinetic energy along that axis is shared once all atoms move. Inside the host's bands these are rough, since they rest mostly on the perfect crystal's force constants, and are no sharp lines. A small v is a vacancy.", "notes": ["HSE06 has no value for a mode that may mix strongly with others in that method, or that it found unstable."], "structure_in_r²SCAN": {"shape": "One Cd lies 0.65 Å from a 4-fold site of Ga, with 1 H at 1.98 Å and 3 P at 2.43 Å. One H lies between the sites, with 1 P at 1.40 Å. Those two atoms are 1.98 Å apart.", "point_group": "C3v", "atoms_Å": {"H#1": "0.000 0.000 0.000", "P#2": "-0.818 -0.800 0.808", "Cd#3": "1.128 1.151 -1.142", "Ga#4": "0.791 -2.018 2.026", "Ga#5": "-2.037 -2.016 -0.802", "Ga#6": "-2.036 0.812 2.023", "P#7": "-0.739 2.248 -2.240"}, "largest_force_left_eV/Å": 0.006}, "electrons_in_r²SCAN": {"net_spin_μB": 0, "least_gap_within_one_spin_at_the_k_point_eV": 2.2, "energies_of_other_net_spins_above_it_unrelaxed_with_64_sites_and_one_k_point_eV": {"2 μB": 2.2}}, "top_of_the_host's_phonon_bands_in_r²SCAN": "398 cm⁻¹, from the force constants of a perfect cell of 216 sites. Those lack the long-range field of the longest longitudinal optical waves, which may lie higher, or in a gap. Without that field a gap among the optical bands can also close, and a mode in it then isn't listed.", "local_modes": [{"r²SCAN_wavenumber_cm⁻¹": 2536, "degeneracy": 1, "lies": "538% above the host's phonon bands", "motion": "It mainly stretches P#2–H#1.", "shares_of_its_kinetic_energy": {"H#1": 0.98, "P#2": 0.02}, "moves_for_a_longest_of_1": {"H#1": "0.58 0.57 -0.58"}, "changes_of_bonds_with_those_moves": {"H#1–P#2": 1.03, "H#1–Cd#3": -1.0}, "direction_of_H#1's_move": "0° from a ⟨111⟩ direction", "isotopes_in_r²SCAN": [{"change": "D in place of H at H#1", "wavenumber_cm⁻¹": 1816, "shift_cm⁻¹": -720.2, "ratio_of_H's_to_D's": 1.397}], "anharmonic_in_r²SCAN": {"fundamental_cm⁻¹": 2496, "change_from_the_harmonic_%": -1.6, "first_overtone_cm⁻¹": 4967, "fundamental_with_D_cm⁻¹": 1794, "ratio_of_H's_to_D's": 1.391, "change_in_P#2–H#1_in_Å_and_energy_in_eV": ["-0.297 1.668", "-0.148 0.321", "0.000 0.000", "0.148 0.208", "0.297 0.710", "0.445 1.453"], "notes": ["Of the terms that are left out, the neighbours' giving way to its mean pull would by itself lower it by roughly 2%."]}, "by_method_with_64_sites_and_one_k_point_cm⁻¹": {"r²SCAN": 2551, "HSE06": 2598, "PBEsol": 2431, "RPBE": 2508}, "methods'_range_as_%_of_their_mean": 6.6}, {"r²SCAN_wavenumber_cm⁻¹": 434, "degeneracy": 2, "split_in_this_cell_into_cm⁻¹": [434, 433], "lies": "9% above the host's phonon bands", "motion": "H#1 moves across its bond to P#2: a bend, or wag.", "shares_of_its_kinetic_energy": {"H#1": 0.47, "P#2": 0.3, "Ga#6": 0.03, "Ga#4": 0.02, "Ga#5": 0.02}, "isotopes_in_r²SCAN": [{"change": "D in place of H at H#1", "no_value": "It then mixes with other modes, or no longer counts as local."}], "by_method_with_64_sites_and_one_k_point_cm⁻¹": {"r²SCAN": 441, "PBEsol": 426, "RPBE": 431}, "methods'_range_as_%_of_their_mean": 3.3}, {"r²SCAN_wavenumber_cm⁻¹": 316, "degeneracy": 2, "split_in_this_cell_into_cm⁻¹": [316, 315], "lies": "in the gap between the host's phonon bands, from 255 to 329 cm⁻¹", "shares_of_its_kinetic_energy": {"H#1": 0.27, "P#2": 0.23, "P#7": 0.05, "Ga#4": 0.04, "Ga#6": 0.04, "Ga#5": 0.04}, "isotopes_in_r²SCAN": [{"change": "D in place of H at H#1", "no_value": "It then mixes with other modes, or no longer counts as local."}], "by_method_with_64_sites_and_one_k_point_cm⁻¹": {"r²SCAN": 315, "PBEsol": 306, "RPBE": 310}, "methods'_range_as_%_of_their_mean": 2.7}, {"r²SCAN_wavenumber_cm⁻¹": 280, "degeneracy": 1, "lies": "in the gap between the host's phonon bands, from 255 to 329 cm⁻¹", "motion": "It's mostly a motion of other atoms, with under a tenth of its kinetic energy on H#1.", "shares_of_its_kinetic_energy": {"P#2": 0.66, "Ga#6": 0.08, "Ga#5": 0.06, "Ga#4": 0.05}, "moves_for_a_longest_of_1": {"H#1": "-0.75 -0.25 0.49", "P#2": "-0.60 -0.54 0.58", "Cd#3": "0.05 0.05 -0.05", "Ga#4": "-0.05 0.12 -0.13", "Ga#5": "0.15 0.14 0.05", "Ga#6": "0.16 -0.05 -0.16"}, "changes_of_bonds_with_those_moves": {"H#1–P#2": 0.13, "H#1–Cd#3": 0.95}}], "light_atoms_in_r²SCAN": [{"atom": "H#1", "neighbours_Å": {"P#2": 1.4, "Cd#3": 1.975}, "angle_between_them_°": 179, "principal_axes": [{"axis": "-0.58 -0.57 0.58", "force_constant_eV/Å²": 23.3, "own_wavenumber_cm⁻¹": 2505, "quartiles_cm⁻¹": [2540, 2540, 2540]}, {"axis": "-0.72 0.04 -0.69", "force_constant_eV/Å²": 0.51, "own_wavenumber_cm⁻¹": 369, "quartiles_cm⁻¹": [320, 380, 430]}, {"axis": "-0.37 0.82 0.44", "force_constant_eV/Å²": 0.5, "own_wavenumber_cm⁻¹": 367, "quartiles_cm⁻¹": [310, 380, 430]}], "harmonic_zero_point_energy_saved_by_D_meV": 58}], "bonds_by_method_with_64_sites_and_one_k_point_Å": {"H#1–P#2": {"r²SCAN": 1.398, "HSE06": 1.395, "PBEsol": 1.42, "RPBE": 1.406}}, "host_crystal": {"primitive_cell_Å": ["2.7260 -2.7260 0.0000", "-2.7260 0.0000 -2.7260", "2.7260 2.7260 0.0000"], "supercell_matrices": {"64 sites": [[-2, -4, -2], [-2, 0, 2], [-2, 0, -2]]}}, "run_times": ["r²SCAN relaxation, force constants and local modes, in VASP, in the small cell, on a 2×2×2 k-mesh (65 atoms): 6,213 s on 32 vCPUs (Intel Xeon).", "r²SCAN relaxation and displacements, in VASP, in the small cell (65 atoms): 1,231 s on 16 vCPUs (AMD EPYC).", "HSE06 relaxation and displacements, in VASP, in the small cell (65 atoms): 1,807 s on 32 vCPUs (Intel Xeon).", "PBEsol relaxation and displacements, in VASP, in the small cell (65 atoms): 319 s on 16 vCPUs (AMD EPYC).", "RPBE relaxation and displacements, in VASP, in the small cell (65 atoms): 289 s on 16 vCPUs (Intel Xeon).", "r²SCAN single point at another spin, in VASP, in the small cell (65 atoms): 142 s on 16 vCPUs (AMD EPYC)."]}